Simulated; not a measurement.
{"property": "nucleation of a metal on a surface: a small cluster, flat against heaped", "metal": "Sb", "atoms": 2, "substrate": "Cu(111)", "series": ["Sb clusters on Cu(111), by the number of atoms", "Clusters of 2 atoms on Cu(111), by the metal", "Clusters of 2 Sb atoms, by the substrate"], "slab": "The slab was cut from the bulk crystal, and its lowest 32 atoms are held. Its cell has 64 atoms.", "method": "Plane-wave PAW DFT, with a dipole correction, a 3×3 k-mesh and 0.15 eV of Gaussian smearing, from which the energies are extrapolated to none. r²SCAN+rVV10 (cutoff 450 eV) chose the structures. RPBE (420 eV) and PBEsol (420 eV) relaxed those again wherever they give a value, with no wider search. Each of these has its own lattice constant. In the DFT code each final energy had a search for lower electronic states with collinear spins, which doesn't try every magnetic order. There is no spin–orbit, zero-point or thermal term, and no vibrations were calculated. The free atom is in each method's lowest state, which needn't be the real atom's.", "search": "The learned potentials PET-MAD-S v1.6.0 and PET-OMat-S v1.0.0 (with D3) relaxed 200 random, grown and altered starts, and any that split or came within 4.3 Å of its periodic image was dropped. r²SCAN+rVV10 at 450 eV on a 2×2 k-mesh shifted off Γ began to relax 9 of their low structures, and went on with 6, of which 3 had the full settings. A potential also chose some of the relaxations' steps, but every structure here ends on DFT's own forces (at most 0.06 eV/Å, or 0.08 in the other relaxed methods).", "definitions": "A cluster is heaped if an atom sits on top of others, or stands over 1.2 Å above one and clearly further from the slab, so an upright one counts. Any other is called flat, and can be tilted, puckered or even three-dimensional. Either may be a saddle. One under which a bond of the slab has parted counts apart, as reacted. Reactions, alloying and defects weren't searched for. But for their difference, the energies are of the lower of flat and heaped, and a positive binding is a gain.", "known_errors": "This method missed our own marks against measurements. In r²SCAN+rVV10, dimers' binding on metals had a median error of 47% (0.09 eV; always guessing the measured median gives 34%), too strong in 6 of 14, with the right sign in 10 of 11 changes over 0.1 eV. Lone atoms' binding, nearly all on metals, had a median error of 26% (0.53 eV; always guessing the measured median gives 15%), too strong in 21 of 26, with the right sign in 48 of 62 changes over 0.1 eV. Whether the flat cluster of six is the lower gave the observed wetting in 50 of 59 pairs, and wrongly said 'wets' in 9 and 'does not wet' in 0, while guessing that metals alone are wetted gets 50. No nitride, silica or passivated face was among these. A search of twice the effort from another seed, on 25 random pairs of this sort, ended over 0.1 eV lower for 8 of 129 structures and as much higher for 1 (by at most 1.2 eV, or 11% of that one's binding against free atoms). It found 6 forms that the first hadn't, and missed 3. With a denser mesh (and a metal one layer thicker) or a wider sheet, the binding per atom of 12 clusters of four against free atoms moved by at most 0.09 eV (2%). Heaped less flat moved by at most 0.11 eV (10% of its mean size), but for one case whose new search missed the lowest heap, by 2.0 eV.", "energies_eV": {"heaped less flat, for the whole cluster (positive if flat is lower)": {"r²SCAN+rVV10": 2.34, "RPBE": 1.76, "PBEsol": 2.27}, "binding per atom, against lone adatoms": {"r²SCAN+rVV10": 0.15, "RPBE": 0.13, "PBEsol": 0.18}, "binding of the last atom, against a lone adatom": {"r²SCAN+rVV10": 0.3, "RPBE": 0.27, "PBEsol": 0.36}, "binding per atom, against free atoms": {"r²SCAN+rVV10": 3.45, "RPBE": 2.73, "PBEsol": 3.68}}, "agreement_on_the_sign": {"heaped less flat, for the whole cluster (positive if flat is lower)": "all 3 methods agree", "binding per atom, against lone adatoms": "all 3 methods agree"}, "structures_in_r²SCAN+rVV10": {"surface_cell_ang": [[10.07, 0.0], [5.04, 8.72]], "flat": {"shape": "a line", "raised_atoms": 0, "distances_between_neighbours_ang": [2.94], "each_atom's_nearest_in_the_slab_ang": ["Cu 2.56, Cu 2.56, Cu 2.63", "Cu 2.57, Cu 2.57, Cu 2.60"], "heights_over_the_clean_slab's_highest_atom_but_H_ang": [2.1, 2.1], "largest_move_of_a_slab_atom_but_H_ang": 0.07, "bader_charge_e": 0.13, "atoms'_Hirshfeld_moments_muB": [0.0, 0.0], "moment_of_the_cell_muB": 0.0, "work_function_eV": 4.74, "binding_within_the_cluster_lifted_off_and_frozen_eV": 2.05, "binding_of_that_frozen_cluster_to_the_slab_eV": 4.85, "distance_to_its_periodic_image_ang": 7.7, "atoms_from_its_middle_ang": ["Sb 0.00 1.47 0.00", "Sb 0.00 -1.47 0.00"], "nearest_slab_atoms_ang": ["Cu -1.30 2.18 -2.09", "Cu 1.30 2.18 -2.08", "Cu 1.30 -2.23 -2.08", "Cu -1.30 -2.23 -2.08", "Cu 0.00 -0.02 -2.16"]}, "heaped": {"shape": "a line", "raised_atoms": 1, "distances_between_neighbours_ang": [2.56], "each_atom's_nearest_in_the_slab_ang": ["Cu 4.85", "Cu 2.56, Cu 2.57, Cu 2.57"], "heights_over_the_clean_slab's_highest_atom_but_H_ang": [4.64, 2.08], "largest_move_of_a_slab_atom_but_H_ang": 0.05, "bader_charge_e": 0.0, "atoms'_Hirshfeld_moments_muB": [0.7, -0.1], "moment_of_the_cell_muB": 0.3, "work_function_eV": 4.59, "binding_within_the_cluster_lifted_off_and_frozen_eV": 2.77, "binding_of_that_frozen_cluster_to_the_slab_eV": 1.8, "distance_to_its_periodic_image_ang": 10.1, "atoms_from_its_middle_ang": ["Sb 0.03 0.05 1.28", "Sb -0.03 -0.05 -1.28"], "nearest_slab_atoms_ang": ["Cu -1.34 -0.80 -3.36", "Cu 1.27 -0.80 -3.36", "Cu -0.03 1.46 -3.36"]}}, "lone_adatom": {"binding_against_the_free_atom_eV": {"r²SCAN+rVV10": 3.3, "RPBE": 2.6, "PBEsol": 3.5}, "in_r²SCAN+rVV10": {"each_atom's_nearest_in_the_slab_ang": ["Cu 2.51, Cu 2.51, Cu 2.52"], "heights_over_the_clean_slab's_highest_atom_but_H_ang": [2.0], "largest_move_of_a_slab_atom_but_H_ang": 0.08, "bader_charge_e": 0.07, "atoms'_Hirshfeld_moments_muB": [0.0], "moment_of_the_cell_muB": 0.0, "work_function_eV": 4.87}}, "free_atom's_unpaired_electrons": {"r²SCAN+rVV10": 3.0, "RPBE": 3.0, "PBEsol": 3.0}, "clean_slab_in_r²SCAN+rVV10": {"work_function_eV": 4.93}, "run_times": ["search for a cluster's structures on the learned potential PET-MAD-S v1.6.0, 2 runs (65 to 66 atoms): 95 to 167 s each on 8 vCPUs (Intel Xeon).", "search for a cluster's structures on the learned potential PET-OMat-S v1.0.0, 2 runs (65 to 66 atoms): 59 to 162 s each on 8 vCPUs (Intel Xeon).", "r²SCAN+rVV10 points of a first look at a cluster (first steps chosen on PET-MAD-S v1.6.0, corrected to them), in the DFT code, 8 runs (65 to 66 atoms): 70 to 165 s each on 8 vCPUs (AMD EPYC, AMD EPYC 9755, Intel Xeon).", "r²SCAN+rVV10 points of a first look at a cluster (first steps chosen on PET-OMat-S v1.0.0, corrected to them), in the DFT code, 4 runs (65 to 66 atoms): 64 to 136 s each on 8 vCPUs (AMD EPYC, Intel Xeon).", "r²SCAN+rVV10 points that relax a cluster, with the search for lower states (first steps chosen on PET-MAD-S v1.6.0, corrected to them), in the DFT code, 5 runs (65 to 66 atoms): 610 to 3,103 s each on 16 vCPUs (Intel Xeon, Intel Xeon 6975P-C).", "RPBE points that relax a cluster, with the search for lower states (first steps chosen on PET-MAD-S v1.6.0, corrected to them), in the DFT code, 3 runs (65 to 66 atoms): 269 to 361 s each on 16 vCPUs (AMD EPYC, Intel Xeon).", "PBEsol points that relax a cluster, with the search for lower states (first steps chosen on PET-MAD-S v1.6.0, corrected to them), in the DFT code, 3 runs (65 to 66 atoms): 240 to 566 s each on 16 vCPUs (AMD EPYC 9755, Intel Xeon).", "r²SCAN+rVV10 single points of a cluster lifted off its slab, with the search for lower states, in the DFT code, 2 runs (2 atoms): 48 to 90 s each on 8 vCPUs (Intel Xeon).", "r²SCAN+rVV10 relaxation of a bulk metal in the DFT code (1 atoms): 8 s on 8 vCPUs (AMD EPYC).", "r²SCAN+rVV10 relaxation of a clean slab (64 atoms): 299 s on 16 vCPUs (AMD EPYC).", "test of whether clusters break a slab's bonds, on the learned potential PET-MAD-S v1.6.0 (68 atoms): 83 s on 4 vCPUs (Intel Xeon).", "test of whether clusters break a slab's bonds, on the learned potential PET-OMat-S v1.0.0 (68 atoms): 63 s on 4 vCPUs (Intel Xeon).", "RPBE relaxation of a bulk metal in the DFT code (1 atoms): 6 s on 8 vCPUs (AMD EPYC).", "RPBE relaxation of a clean slab, 2 runs (64 atoms): 15 to 170 s each on 16 vCPUs (AMD EPYC).", "PBEsol relaxation of a bulk metal in the DFT code (1 atoms): 7 s on 8 vCPUs (AMD EPYC).", "PBEsol relaxation of a clean slab, 2 runs (64 atoms): 14 to 159 s each on 16 vCPUs (AMD EPYC).", "r²SCAN+rVV10 single point of a clean slab, with the search for lower states, in the DFT code (64 atoms): 285 s on 16 vCPUs (AMD EPYC).", "r²SCAN+rVV10 states of a free atom in the DFT code (1 atoms): 40 s on 8 vCPUs (AMD EPYC).", "RPBE single point of a clean slab, with the search for lower states, in the DFT code (64 atoms): 152 s on 16 vCPUs (AMD EPYC).", "RPBE states of a free atom in the DFT code (1 atoms): 14 s on 8 vCPUs (AMD EPYC).", "PBEsol single point of a clean slab, with the search for lower states, in the DFT code (64 atoms): 147 s on 16 vCPUs (AMD EPYC).", "PBEsol states of a free atom in the DFT code (1 atoms): 12 s on 8 vCPUs (AMD EPYC)."]}